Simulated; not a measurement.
{"series": "Thermal ALD from Ti(CH3CH(CH3)O)4 and AlI3 and then H2", "what_changes": "the film or its face", "about": "These values are gathered from the members' own records, and the series may have further members that aren't given here. A pair of members is compared in the methods that have both. The methods disagree on it if two put it in opposite orders, each by more than any stated margin, and it's otherwise too close to tell if one is within that margin. Signs are counted likewise. A percentage is null where the mean size is within the margin. Agreement between methods doesn't show that they're right.", "quantities": [{"quantity": "the lowest temperature at which one dose of the precursor by itself leaves a C atom a nm² in broken ligands, in K", "methods_and_checks": ["Our own mean-field simulations of thermal ALD on one face of the film, every 25 °C from 50 to 650 °C, with rate constants from plane-wave DFT: rev-vdW-DF2's structures and vibrations, and each functional's single points. Doses are 10 Pa of the precursor for 2 s and 100 Pa of each co-reactant for 10 s. optB88-vdW is close kin to rev-vdW-DF2, and RPBE has no dispersion, which can give a molecule a false barrier to landing. The model has only the film's own surface and buries free carbon only where a quantity says so, so it can miss the decomposition that ends a real window. It assumes that by-products never return, so that an uphill cycle can run, that a dose of Si or B limits itself, and that just one layer of a compound film can react in a cycle, and mixes freely. It also assumes that H and a co-reactant's own species don't crowd the precursor's, though in DFT's layers they do. Many windows rest on that, so a note gives rev-vdW-DF2's value with shared crowding where it differs. Each cycle has its own list of steps, whose choice can change a carbon-bearing precursor's growth hundreds of times, and decide whether there is any. A full layer can jam, since a step's products need their whole size in it, which can give a false lack of growth. Growth can be very sensitive to those sizes: making one residue 7% smaller cut one cycle's a hundredfold, and giving fragments that differ only in H their own sizes, in place of one, moved some onsets by over 200 K, in several functionals alike. Growth counts as the film's where it's near its composition, the precursor doesn't go on depositing with its residues, and no one foreign solid stays favoured, with over one atom a nm² of its foreign elements on the face, through all the doses (in unlimited growth, the precursor's) of the last cycle, or of most of the last ones where they swing. One usually is after some dose, so a real film may be impure. Growth doesn't count as self-limited where a longer dose of the precursor, or of a co-reactant with Al or Zn, was found to raise the deposit steeply, to several layers. All four functionals put every checked deposition from a halide, a carbonyl or RuO4 too far uphill, by about half of its enthalpy's mean size, so a lack of growth, or etching, may be false even where they agree. This model missed our pass mark against published processes (70% of each outcome right, and temperatures within 50 K, better than guessing their median and 75% in order). So did an earlier version, whose cases guided its changes. It ran at its own doses, on flat faces, and is fitted to no case, but wasn't built blind to any. Growth counted, self-limited or not, at any temperature that the paper tried, unless one foreign solid stayed favoured. The figures are rev-vdW-DF2's. Its new cases are too few for a pass. Of 6 processes that grew the metal, it grew it in 3, but all of those are just old cases with one more dose. In 6 that grew an oxide or a nitride, it grew no metal, but nothing else either. For 7 precursors, its temperatures of decomposition were a mean 219 K from the published ones (42% of the absolute temperature; +162 K with its sign), or 120 K (23%; +40 K) if their carbon can become graphite, against 85 K for guessing their median. Many of the published ones are only upper bounds, and one is disputed. On the old cases, which are no test of the changes, it grew the metal in 19 of the 24 that did (RPBE in 4, and rev-vdW-DF2 in 2 if every adsorbate crowds every other), and wrongly in 3 of the 11 that didn't. It was off by 78 K (16%; +58 K) in 18 lowest reported temperatures of growth, against 47 K for guessing, and by 267 K (50%; +255 K) in 8 of decomposition, or 126 K (24%; +37 K) with graphite, against 86 K. Temperatures outside 50 to 650 °C count as those ends, and without graphite 9 of the 15 precursors didn't decompose below 650 °C. Most of the processes that grew the metal burn the ligands of Ru, Rh or Ir, and none confirms the model's growth from a chloride, or of a silicide or an aluminide. The model also missed our pass mark on published processes for Co, Cu, Ni, Pt, W and four nitrides, with no silicide or aluminide among them. They were listed beforehand, but the model was then changed after runs on closely related cycles, and a few weren't calculated. In rev-vdW-DF2 it grew the metal in 13 of 15 that did (7 if every adsorbate crowds every other, and 4 in RPBE), though two of those were only a Cu precursor's own decomposition. The count stayed at 13 until more of nitrogen's steps were added, which made it 14, but that came after these results had been seen, so the gain is no test. It grew the metal in just 2 of 12 more that had been set aside as poorer tests. It grew a conducting nitride in 2 of 10 that did, and only from 450 °C. Of 28 that gave an oxide, another nitride or nothing, it wrongly grew the conductor in 11 (4 with that crowding), and nothing in 14. With O₂ or O₃ as the only co-reactant, all 12 processes of Co, Cu, Ni and W really gave oxides, but it gave the metal in 7. It was off by a mean 122 K (23% of the absolute temperature; +89 K with its sign) in 11 lowest reported temperatures of growth, most of all on the nitrides, against 79 K for guessing their median. In 11 temperatures of decomposition, many only bounds and none on Cu or Ni, it was off by 264 K (51%; +264 K), or 135 K (26%; +84 K) with graphite, against 66 K. Those figures count as 650 °C the 2 that didn't grow below that, and the 7 that didn't decompose (1 with graphite)."], "members": [{"member": "Al₃Ti(110)", "note": "None up to 923 K in RPBE. Perhaps lower in rev-vdW-DF2 and optB88-vdW. The precursor's carbon has no sink in the model's main runs, so any that stays shuts the face, and limits the growth by assumption. A lack of deposition by the precursor alone, or a window's upper end, is therefore no sign that it's stable. In the other limit, if its carbon can also become graphite with no barrier, which may be too easy, the precursor alone still stops up to 650 °C in rev-vdW-DF2. Other residues, or fragments that don't reach bare C, can still shut the face, so that is no sign of stability either. Near or below the simulated amounts of O*, DFT's layers rebuild the face or react, so their saturation is unsure, and a real face may go on reacting.", "rev-vdW-DF2": 323.0, "r²SCAN+rVV10": 348.0, "optB88-vdW": 323.0}, {"member": "γ-TiAl(110)", "note": "None up to 923 K in RPBE. With shared crowding, 348 K. The precursor's carbon has no sink in the model's main runs, so any that stays shuts the face, and limits the growth by assumption. A lack of deposition by the precursor alone, or a window's upper end, is therefore no sign that it's stable. In the other limit, if its carbon can also become graphite with no barrier, which may be too easy, the precursor alone still stops up to 650 °C in rev-vdW-DF2. Other residues, or fragments that don't reach bare C, can still shut the face, so that is no sign of stability either. Near or below the simulated amounts of C* and O*, DFT's layers rebuild the face or react, so their saturation is unsure, and a real face may go on reacting.", "rev-vdW-DF2": 498.0, "r²SCAN+rVV10": 573.0, "optB88-vdW": 523.0}], "agreement": {"margin": 25.0, "all methods": {"on_each_member's_sign": {"agree": 2, "disagree": 0}, "on_each_pair's_order": {"agree": 1, "disagree": 0}}, "r²SCAN+rVV10 against rev-vdW-DF2": {"on_each_member's_sign": {"agree": 2, "disagree": 0}, "on_each_pair's_order": {"agree": 1, "disagree": 0}, "mean_difference": 50.0, "mean_absolute_difference_as_percent_of_the_mean_size": 12.2, "mean_absolute_difference_in_changes_between_members_as_percent_of_their_mean_size": 28.6}, "optB88-vdW against rev-vdW-DF2": {"on_each_member's_sign": {"agree": 2, "disagree": 0}, "on_each_pair's_order": {"agree": 1, "disagree": 0}, "mean_difference": 12.5, "mean_absolute_difference_as_percent_of_the_mean_size": 3.0, "mean_absolute_difference_in_changes_between_members_as_percent_of_their_mean_size": 14.3}}}, {"quantity": "the width of the film's window of self-limited growth up to 400 °C, in K (25 for each temperature in it)", "methods_and_checks": ["Our own mean-field simulations of thermal ALD on one face of the film, every 25 °C from 50 to 650 °C, with rate constants from plane-wave DFT: rev-vdW-DF2's structures and vibrations, and each functional's single points. Doses are 10 Pa of the precursor for 2 s and 100 Pa of each co-reactant for 10 s. optB88-vdW is close kin to rev-vdW-DF2, and RPBE has no dispersion, which can give a molecule a false barrier to landing. The model has only the film's own surface and buries free carbon only where a quantity says so, so it can miss the decomposition that ends a real window. It assumes that by-products never return, so that an uphill cycle can run, that a dose of Si or B limits itself, and that just one layer of a compound film can react in a cycle, and mixes freely. It also assumes that H and a co-reactant's own species don't crowd the precursor's, though in DFT's layers they do. Many windows rest on that, so a note gives rev-vdW-DF2's value with shared crowding where it differs. Each cycle has its own list of steps, whose choice can change a carbon-bearing precursor's growth hundreds of times, and decide whether there is any. A full layer can jam, since a step's products need their whole size in it, which can give a false lack of growth. Growth can be very sensitive to those sizes: making one residue 7% smaller cut one cycle's a hundredfold, and giving fragments that differ only in H their own sizes, in place of one, moved some onsets by over 200 K, in several functionals alike. Growth counts as the film's where it's near its composition, the precursor doesn't go on depositing with its residues, and no one foreign solid stays favoured, with over one atom a nm² of its foreign elements on the face, through all the doses (in unlimited growth, the precursor's) of the last cycle, or of most of the last ones where they swing. One usually is after some dose, so a real film may be impure. Growth doesn't count as self-limited where a longer dose of the precursor, or of a co-reactant with Al or Zn, was found to raise the deposit steeply, to several layers. All four functionals put every checked deposition from a halide, a carbonyl or RuO4 too far uphill, by about half of its enthalpy's mean size, so a lack of growth, or etching, may be false even where they agree. This model missed our pass mark against published processes (70% of each outcome right, and temperatures within 50 K, better than guessing their median and 75% in order). So did an earlier version, whose cases guided its changes. It ran at its own doses, on flat faces, and is fitted to no case, but wasn't built blind to any. Growth counted, self-limited or not, at any temperature that the paper tried, unless one foreign solid stayed favoured. The figures are rev-vdW-DF2's. Its new cases are too few for a pass. Of 6 processes that grew the metal, it grew it in 3, but all of those are just old cases with one more dose. In 6 that grew an oxide or a nitride, it grew no metal, but nothing else either. For 7 precursors, its temperatures of decomposition were a mean 219 K from the published ones (42% of the absolute temperature; +162 K with its sign), or 120 K (23%; +40 K) if their carbon can become graphite, against 85 K for guessing their median. Many of the published ones are only upper bounds, and one is disputed. On the old cases, which are no test of the changes, it grew the metal in 19 of the 24 that did (RPBE in 4, and rev-vdW-DF2 in 2 if every adsorbate crowds every other), and wrongly in 3 of the 11 that didn't. It was off by 78 K (16%; +58 K) in 18 lowest reported temperatures of growth, against 47 K for guessing, and by 267 K (50%; +255 K) in 8 of decomposition, or 126 K (24%; +37 K) with graphite, against 86 K. Temperatures outside 50 to 650 °C count as those ends, and without graphite 9 of the 15 precursors didn't decompose below 650 °C. Most of the processes that grew the metal burn the ligands of Ru, Rh or Ir, and none confirms the model's growth from a chloride, or of a silicide or an aluminide. The model also missed our pass mark on published processes for Co, Cu, Ni, Pt, W and four nitrides, with no silicide or aluminide among them. They were listed beforehand, but the model was then changed after runs on closely related cycles, and a few weren't calculated. In rev-vdW-DF2 it grew the metal in 13 of 15 that did (7 if every adsorbate crowds every other, and 4 in RPBE), though two of those were only a Cu precursor's own decomposition. The count stayed at 13 until more of nitrogen's steps were added, which made it 14, but that came after these results had been seen, so the gain is no test. It grew the metal in just 2 of 12 more that had been set aside as poorer tests. It grew a conducting nitride in 2 of 10 that did, and only from 450 °C. Of 28 that gave an oxide, another nitride or nothing, it wrongly grew the conductor in 11 (4 with that crowding), and nothing in 14. With O₂ or O₃ as the only co-reactant, all 12 processes of Co, Cu, Ni and W really gave oxides, but it gave the metal in 7. It was off by a mean 122 K (23% of the absolute temperature; +89 K with its sign) in 11 lowest reported temperatures of growth, most of all on the nitrides, against 79 K for guessing their median. In 11 temperatures of decomposition, many only bounds and none on Cu or Ni, it was off by 264 K (51%; +264 K), or 135 K (26%; +84 K) with graphite, against 66 K. Those figures count as 650 °C the 2 that didn't grow below that, and the 7 that didn't decompose (1 with graphite)."], "members": [{"member": "Al₃Ti(110)", "note": "The precursor's carbon has no sink in the model's main runs, so any that stays shuts the face, and limits the growth by assumption. A lack of deposition by the precursor alone, or a window's upper end, is therefore no sign that it's stable. In the other limit, if its carbon can also become graphite with no barrier, which may be too easy, the precursor alone still stops up to 650 °C in rev-vdW-DF2. Other residues, or fragments that don't reach bare C, can still shut the face, so that is no sign of stability either. In rev-vdW-DF2 at 350 to 400 °C a dose converts or removes nearly all of the main solid in the one layer within reach, so with a deeper reach it might go on. Near or below the simulated amounts of O*, DFT's layers rebuild the face or react, so their saturation is unsure, and a real face may go on reacting.", "rev-vdW-DF2": 0.0, "r²SCAN+rVV10": 0.0, "optB88-vdW": 0.0, "RPBE": 0.0}, {"member": "γ-TiAl(110)", "note": "The precursor's carbon has no sink in the model's main runs, so any that stays shuts the face, and limits the growth by assumption. A lack of deposition by the precursor alone, or a window's upper end, is therefore no sign that it's stable. In the other limit, if its carbon can also become graphite with no barrier, which may be too easy, the precursor alone still stops up to 650 °C in rev-vdW-DF2. Other residues, or fragments that don't reach bare C, can still shut the face, so that is no sign of stability either. In rev-vdW-DF2 at 350 to 400 °C a dose converts or removes nearly all of the main solid in the one layer within reach, so with a deeper reach it might go on. Near or below the simulated amounts of C*, I* and O*, DFT's layers rebuild the face or react, so their saturation is unsure, and a real face may go on reacting.", "rev-vdW-DF2": 0.0, "r²SCAN+rVV10": 0.0, "optB88-vdW": 0.0, "RPBE": 0.0}], "agreement": {"margin": 25.0, "all methods but RPBE": {"on_each_member's_sign": {"agree": 0, "disagree": 0, "too_close_to_tell": 2}, "on_each_pair's_order": {"agree": 0, "disagree": 0, "too_close_to_tell": 1}}, "all methods": {"on_each_member's_sign": {"agree": 0, "disagree": 0, "too_close_to_tell": 2}, "on_each_pair's_order": {"agree": 0, "disagree": 0, "too_close_to_tell": 1}}, "r²SCAN+rVV10 against rev-vdW-DF2": {"on_each_member's_sign": {"agree": 0, "disagree": 0, "too_close_to_tell": 2}, "on_each_pair's_order": {"agree": 0, "disagree": 0, "too_close_to_tell": 1}, "mean_difference": 0.0, "mean_absolute_difference_as_percent_of_the_mean_size": null, "mean_absolute_difference_in_changes_between_members_as_percent_of_their_mean_size": null}, "optB88-vdW against rev-vdW-DF2": {"on_each_member's_sign": {"agree": 0, "disagree": 0, "too_close_to_tell": 2}, "on_each_pair's_order": {"agree": 0, "disagree": 0, "too_close_to_tell": 1}, "mean_difference": 0.0, "mean_absolute_difference_as_percent_of_the_mean_size": null, "mean_absolute_difference_in_changes_between_members_as_percent_of_their_mean_size": null}, "RPBE against rev-vdW-DF2": {"on_each_member's_sign": {"agree": 0, "disagree": 0, "too_close_to_tell": 2}, "on_each_pair's_order": {"agree": 0, "disagree": 0, "too_close_to_tell": 1}, "mean_difference": 0.0, "mean_absolute_difference_as_percent_of_the_mean_size": null, "mean_absolute_difference_in_changes_between_members_as_percent_of_their_mean_size": null}}}]}